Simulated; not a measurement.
{"reaction": "RuCl4 + HCOOH → Ru(HCOO)Cl3 + HCl", "what": "Protolysis in the gas: the HCOO of HCOOH takes the place of Cl on Ru, and that leaves with its H.", "abbreviations": {"HCOO": "formate"}, "about": "One reaction of two uncharged molecules in the gas. The first is a precursor for atomic layer or chemical vapour deposition, a fragment of one or the product of its earlier exchanges, and the other a co-reactant, etchant, by-product or radical that it may meet. Such reactions run where doses overlap, and are only analogues of those on a surface. The reaction was listed by rule, so the same pair may react faster in another way, and its molecules may never have been made. Each is taken as a monomer, though some, such as BH3 and many of Al's, dimerise. Formulas show which atoms are joined, and no multiple bonds.", "method": {"program": "PySCF 2.15.1, in Gaussian basis sets with density fitting. Elements beyond Kr have scalar-relativistic core potentials, and lighter ones no relativity.", "search": "The learned potential OrbMol-v2 searched each molecule's shapes, conformers and spins. It sought the path from random guesses with the bonds half made, and by drawing the free molecules together, and followed each saddle down on both sides. Isomers of one complex are taken to interconvert freely.", "structures": "The lowest few forms of each molecule and the lowest path's saddles were relaxed in ωB97X-D3(BJ), in def2-TZVP with def2-SVP on C and H. So were that path's intermediates, and the reactants' complex and the deepest one where the potential binds them by over 34 kJ/mol, in one whole spin. That functional also gave the harmonic vibrations (by finite differences), the dipoles, the Mayer bond orders and the Hirshfeld charges, whose free atoms are spherical, spin-restricted Hartree–Fock ones. A structure that is marked as repeated is ωB97X-V's instead, as are its vibrations.", "energies": "Single points on those structures in def2-TZVPD, with no counterpoise correction. ωB97M-V is the main method, and each molecule has the spin that is lowest in it. Open shells are unrestricted, and so is a singlet saddle, pair's complex or molecule with a partly filled d shell, where ωB97X-D3(BJ) finds that lower. Those states were tested for stability only in that functional, from which the others start. The d⁰ molecules of Cr, Ru and Os were tested too, unless a doubt says otherwise, but are taken as open shells only where all four functionals prefer that by 8 kJ/mol or more, since exact exchange favours it. Other singlet molecules are restricted and untested. r²SCAN has no exact exchange, and usually puts barriers too low. Spin–orbit coupling is left out, but for the levels of free O, OH and halogen atoms, which are from separate first-order PBE0 runs in our DFT code.", "CCSD(T)": "On restricted Hartree–Fock orbitals with a frozen core, in def2-TZVPP, plus MP2's change on going to def2-QZVPP. It isn't extrapolated to a complete basis. Transition metals' outer s and p shells, and the d shells of Ga to Br and In to I, are correlated in these valence bases with no counterpoise correction, which overbinds their saddles and complexes (by up to 26 kJ/mol, or 39%, in a few tests in MP2).", "thermal_terms": "Ideal gases at 1 bar, of rigid rotors with unscaled harmonic vibrations, each in one conformer. The entropy of modes under about 100 cm⁻¹ is damped by Grimme's formula. All the methods share these terms.", "rates": "Transition-state theory from the free reactants over each saddle, with Eckart's tunnelling. That is in series with their meeting, as hard spheres 5 Å across, and with the products' parting, by detailed balance with such a meeting (or for a single product, with its falling apart at kT/h). They're forward rates, in the limit of high pressure, with any complex in a steady state. An error of 10 kJ/mol changes one eightfold at 300 °C. The shared entropies' error can be tenfold too, and isn't in the spread."}, "known_errors": ["Against measurements on small molecules, ωB97M-V missed three of our five marks. Its reaction enthalpies are off by 7 kJ/mol on average (8%) in 27 cases with no transition metal, which passed, and by 20 (24%) in 14 with one, which missed. Its 16 rates of abstraction are off threefold on average, which passed. Its 12 other rates are off twentyfold, and their changes between like cases by 106%, which missed. The worst are its only two of transition metals: Ti(NMe2)4 with NH3 is ten million times too slow, for no known reason, and Fe(CO)4 with H2, which changes spin, 20,000 times too fast. Its 20 activation energies are off by 7 kJ/mol (42%), which missed. In that order CCSD(T), which lacks that Ti case, is off by 6%, 16%, elevenfold, eightfold and 21%. Four more cases have no calculated rate. Nearly all the rates are of silanes and germanes, and none is of Mo, W, Ru, Rh or Ir, nor of an exchange between centres, a silylation, an addition to an oxo or a transfer of O.", "In 47 random cases with a rate, most of them small, a separate search from other random starts gave one over ten times higher in 1 (2%), by 300,000 times, and over ten times lower in 2.", "DFT refines only the potential's lowest saddle for a stage, unless that fails. "], "molecules": {"RuCl4": {"spin": "singlet", "other_spins_over_it_kJ_mol": {"quintet": {"ωB97M-V": 25.2, "PW6B95-D3(BJ)": 20.9, "PBE0-D3(BJ)": 6.1, "r²SCAN-D4": -11.8}, "triplet": {"ωB97M-V": 33.0, "PW6B95-D3(BJ)": 28.4, "PBE0-D3(BJ)": 22.0, "r²SCAN-D4": 18.0}}, "reacting_bonds": ["Ru–Cl 2.16 Å, order 1.10"], "charges_e": ["Ru +0.51"], "dipole_D": 0.01, "symmetry_number": 12}, "HCOOH": {"spin": "singlet", "reacting_bonds": ["H–O 0.97 Å, order 0.95"], "dipole_D": 1.52, "symmetry_number": 1}, "Ru(HCOO)Cl3": {"repeated": "So it was repeated in ωB97X-V, which gave any structure and vibrations here. ", "spin": "triplet", "other_spins_over_it_kJ_mol": {"singlet": {"ωB97M-V": 1.3, "PW6B95-D3(BJ)": 5.8, "PBE0-D3(BJ)": 12.9, "r²SCAN-D4": 19.6}, "quintet": {"ωB97M-V": 23.2, "PW6B95-D3(BJ)": 23.3, "PBE0-D3(BJ)": 13.0, "r²SCAN-D4": 0.7}}, "reacting_bonds": ["Ru–O 2.08 Å, order 0.54; summed over that group's 2 donor atoms, 1.08"], "charges_e": ["Ru +0.60"], "dipole_D": 2.89, "symmetry_number": 1}, "HCl": {"spin": "singlet", "reacting_bonds": ["H–Cl 1.28 Å, order 0.99"], "dipole_D": 1.26, "symmetry_number": 1}}, "reaction_enthalpy_at_298_K_kJ_mol": {"ωB97M-V": 19.6, "PW6B95-D3(BJ)": 22.7, "PBE0-D3(BJ)": 20.1, "r²SCAN-D4": 3.5, "CCSD(T)": 10.0, "range": "19.2 kJ/mol, 126% of their mean size", "signs": "agree"}, "of_which_zero_point_kJ_mol": -9.7, "reaction_entropy_at_298_K_J_mol_K": -13.8, "ωB97M-V_reaction_free_energy_at_1_bar_kJ_mol": {"100 °C": 24.3, "200 °C": 24.8, "300 °C": 25.0, "400 °C": 24.9}, "paths": [{"whole_spin": "singlet", "tries": 192, "path": "The lowest found. A lower one may exist.", "stages": [{"saddle_between": "the reactants' complex and the products' complex, by descents in DFT", "imaginary_mode_cm-1": "105i", "enthalpy_over_the_free_reactants_at_298_K_kJ_mol": {"ωB97M-V": 37.7, "PW6B95-D3(BJ)": 45.7, "PBE0-D3(BJ)": 47.7, "r²SCAN-D4": 38.0, "CCSD(T)": 37.9, "range": "10.0 kJ/mol, 24% of their mean size", "signs": "agree"}, "of_which_zero_point_kJ_mol": -5.7, "entropy_at_298_K_J_mol_K": -155.1, "parting": ["Ru–Cl 2.61 Å, order 0.39", "H–O 2.59 Å, order 0.00"], "forming": ["Ru–O 1.92 Å, order 0.71; summed over that group's 2 donor atoms, 0.83", "H–Cl 1.29 Å, order 0.94"], "charge_on_the_first_reactants_atoms_e": 0.1, "structure_Å": "Ru 0.00 0.00 0.00; Cl 0.16 1.78 -1.22; Cl -1.40 0.27 1.63; Cl -1.34 -1.12 -1.33; Cl 1.65 1.21 1.62; O 1.53 -1.14 -0.20; C 1.64 -2.04 0.75; H 2.46 -2.76 0.56; O 0.93 -2.06 1.74; H 1.44 0.35 2.56"}], "lowest_complexes_found": [{"what": "the reactants' complex", "enthalpy_over_the_free_reactants_at_298_K_kJ_mol": {"ωB97M-V": -55.7, "PW6B95-D3(BJ)": -49.0, "PBE0-D3(BJ)": -50.6, "r²SCAN-D4": -55.1, "range": "6.7 kJ/mol, 13% of their mean size", "signs": "agree"}, "entropy_at_298_K_J_mol_K": -154.0, "parting": ["Ru–Cl 2.20 Å, order 0.98", "H–O 0.98 Å, order 0.90"], "forming": ["Ru–O 2.22 Å, order 0.28", "H–Cl 2.23 Å, order 0.09"], "charge_on_the_first_reactants_atoms_e": -0.13}]}, {"whole_spin": "triplet", "tries": 192, "path": "The lowest found. A lower one may exist.", "stages": [{"saddle_between": "the reactants' complex and the products' complex, by descents in DFT", "imaginary_mode_cm-1": "185i", "enthalpy_over_the_free_reactants_at_298_K_kJ_mol": {"ωB97M-V": 20.6, "PW6B95-D3(BJ)": 23.8, "PBE0-D3(BJ)": 12.9, "r²SCAN-D4": -0.3, "CCSD(T)": 14.7, "range": "24.1 kJ/mol, 167% of their mean size", "signs": "too near zero to tell"}, "of_which_zero_point_kJ_mol": -6.1, "entropy_at_298_K_J_mol_K": -159.3, "parting": ["Ru–Cl 2.51 Å, order 0.49", "H–O 1.60 Å, order 0.13"], "forming": ["Ru–O 2.02 Å, order 0.58; summed over that group's 2 donor atoms, 0.72", "H–Cl 1.35 Å, order 0.80"], "charge_on_the_first_reactants_atoms_e": 0.1, "spin_on_them": 1.9, "structure_Å": "Ru 0.00 0.00 0.00; Cl -1.83 1.15 -0.27; Cl -0.60 -1.43 1.54; Cl -0.41 -1.33 -1.70; Cl 0.85 1.51 1.82; O 1.14 1.14 -1.20; C 2.39 0.95 -0.94; H 3.10 1.37 -1.67; O 2.78 0.34 0.07; H 1.98 1.00 1.30"}]}], "rates": {"whole_spin": "triplet", "°C": [100, 200, 300, 400], "log10_rate_constant_cm3_per_molecule_and_s": {"ωB97M-V": [-17.6, -16.7, -16.1, -15.6], "PW6B95-D3(BJ)": [-18.0, -17.1, -16.4, -15.9], "PBE0-D3(BJ)": [-16.5, -15.9, -15.4, -15.0], "r²SCAN-D4": [-14.7, -14.4, -14.2, -14.0], "CCSD(T)": [-16.7, -16.1, -15.6, -15.2], "range": [3.3, 2.7, 2.2, 1.9]}, "ωB97M-V_log10_chance_per_collision": [-8.1, -7.3, -6.7, -6.3], "ωB97M-V_limited_at_300_°C_by": "a saddle", "ωB97M-V_tunnelling_factor_at_the_highest_saddle": [1.0, 1.0, 1.0, 1.0]}, "doubts": ["Some of these results are doubtful; see the notes after them."], "notes_on_the_results": {"doubts": ["RuCl4 is lower as a quintet in r²SCAN-D4 (12 kJ/mol), but every method's values are for the singlet.", "The rate is the triplet path's, which the reactants in their lowest spins can reach only by a change of spin. That crossing wasn't calculated, and can make it far slower.", "The singlet path, which the reactants enter with no crossing, gives a log10 rate constant of -17.5 at 300 °C in ωB97M-V, which is what would remain if they never crossed on the way in."]}, "run_times": ["search over shapes, conformers and spins, with the learned potential OrbMol-v2, 4 runs (2 to 8 atoms): 10 to 63 s each on 4 vCPUs (AMD EPYC, Intel Xeon).", "ωB97X-D3(BJ) relaxations and vibrations, and single points in four functionals, in PySCF, 2 runs (5 to 8 atoms): 3,400 to 4,049 s each on 16 vCPUs (AMD EPYC).", "ωB97X-D3(BJ) relaxations and vibrations, and single points in four functionals, in PySCF, 2 runs (2 to 5 atoms): 8 to 63 s each on 4 vCPUs (AMD EPYC).", "search for a reaction's path, with the learned potential OrbMol-v2, 4 runs (10 atoms): 181 to 401 s each on 16 vCPUs (AMD EPYC, Intel Xeon).", "ωB97X-D3(BJ) saddle search and vibrations, and single points in four functionals, in PySCF, 2 runs (10 atoms): 2,768 to 4,856 s each on 8 vCPUs (AMD EPYC).", "ωB97X-D3(BJ) relaxation of a complex, its vibrations, and single points in four functionals, in PySCF (10 atoms): 1,418 s on 8 vCPUs (AMD EPYC).", "CCSD(T) in a triple-zeta basis, and MP2 in that and a quadruple-zeta one, in PySCF (10 atoms): 4,012 s on 16 vCPUs (AMD EPYC).", "CCSD(T) in a triple-zeta basis, and MP2 in that and a quadruple-zeta one, in PySCF, 2 runs (8 to 10 atoms): 14,591 to 15,158 s each on 32 vCPUs (AMD EPYC, Intel Xeon).", "CCSD(T) in a triple-zeta basis, and MP2 in that and a quadruple-zeta one, in PySCF (5 atoms): 392 s on 8 vCPUs (AMD EPYC).", "CCSD(T) in a triple-zeta basis, and MP2 in that and a quadruple-zeta one, in PySCF, 2 runs (2 to 5 atoms): 4 to 26 s each on 4 vCPUs (AMD EPYC).", "ωB97X-V relaxations and vibrations, and single points in four functionals, in PySCF (8 atoms): 847 s on 32 vCPUs (AMD EPYC)."]}